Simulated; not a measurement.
{"formula": "Rb6CuF12", "space_group": "R-3", "property": "magnetic ground state among collinear orders", "method": {"name": "r²SCAN", "program": "dft", "known_error": "On insulators without a U in our tests, it told rightly whether a magnet has a net moment or is an antiferromagnet in 124 of 135, missed measured ordered moments by 0.4 μB on average, and gave an order to 9 of 22 that really have none. Its competing phases and elements may have used any of our builds. Put on one zero, their energies agreed within 0.13 meV per atom in nine of ten, but about one magnetic run in fifty ended in another state."}, "notes": ["The moments are spins alone, and a site's is that within a sphere whose radius is about 0.4 of its atom's shortest bond.", "A label such as F1 counts that element's sites, in the structure's order."], "caution": "Some of these results are doubtful; see the notes after them.", "values": {"magnetic_order": "ferrimagnetic", "kind_of_order_is_decided_in_this_method": false, "net_moment_μB_per_formula_unit": 1.0, "magnetisation_T": 0.03, "site_moments_μB": {"Cu": -1.22, "F1": 0.48, "F2": -0.13}, "list_of_orders": [{"order": "parallel spins on Cu with F1 opposed", "energy_meV_per_magnetic_atom": 0}, {"order": "spins opposed in 1/3 of the Cu–Cu pairs at 7.41 Å, with other directions of the spins on F (a net 3.0 μB per formula unit)", "energy_meV_per_magnetic_atom": 0.8}, {"order": "spins opposed in 1/3 of the Cu–Cu pairs at 7.41 Å, with other directions of the spins on F (a net 0.0 μB per formula unit)", "energy_meV_per_magnetic_atom": 1.2}, {"order": "parallel spins, with other directions of the spins on F (a net 5.0 μB per formula unit)", "energy_meV_per_magnetic_atom": 1.6}, {"order": "spins opposed in all of the Cu–Cu pairs at 7.41 Å", "energy_meV_per_magnetic_atom": 3.2}]}, "structure": {"cell": {"a": 11.247, "c": 10.724}, "sites": [["Rb", "18f", 0.1009, 0.2742, 0.6657], ["Cu", "3a", 0, 0, 0], ["F", "18f", 0.1023, 0.2743, 0.3981], ["F", "18f", 0.0273, 0.1522, 0.8998]], "relaxed_in": "r²SCAN", "starting_structure": "a guess, made by putting other elements into a known structure and scaling its cell"}, "ground_state": {"method": "r²SCAN", "program": "dft", "energy_above_hull_meV_per_atom": 58}, "notes_on_the_results": {"notes": ["By their coarse meshes of k-points, the list's energies can be several meV off.", "The crystal's relaxation moved far from the starting structure.", "The magnetic order is undecided, since the lowest states are too close to rank with confidence. One of them has a net moment of 3.0 μB per formula unit, and the values are for another.", "This is the lowest state found from 24 collinear starts. The list's distances and energies, per Cu, are from rougher runs with fewer k-points, on one structure close to the final one. With the full k-points, and relaxed only where that promised a gain, the best other state whose large spins aren't parallel lies 0.8 meV per Cu higher. In the rougher runs, an opposed order at +3.2 meV per Cu has a gap in r²SCAN that is 0.12 eV wider than parallel spins'. Spins are opposed in all of the contacts between its F₂ radicals and their nearest Cu atoms, at 4.80 Å. In the list, each spin on F was started as it lies to its nearest metal spin in this state, unless it has other directions. The list leaves out further states.", "Without a U, the gap in r²SCAN of a compound with moments on an open d shell can be several times too narrow."]}}